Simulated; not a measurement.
{"formula": "BaSr2Ge3S9", "space_group": "P-1", "property": "band gap", "method": {"name": "HSE06, without phonons or spin–orbit coupling, but for the values that name the coupling", "program": "dft", "known_error": "In our tests on 150 semiconductors to which it gave 1 to 4 eV, HSE06 missed the measured gap by 0.3 eV on average, and was up to about 1 eV too narrow in ionic ones."}, "notes": ["Coordinates of k are in the reciprocal axes of the conventional cell."], "structure": {"cell": {"a": 8.425, "b": 8.426, "c": 11.909, "alpha": 91, "beta": 109.08, "gamma": 103.39}, "sites": [["Ba", "2i", 0.1503, 0.0808, 0.3532], ["Sr", "2i", 0.2269, 0.5753, 0.6932], ["Sr", "2i", 0.2451, 0.2477, 1.001], ["Ge", "2i", 0.2528, 0.7697, 0.0379], ["Ge", "2i", 0.2954, 0.5602, 0.3154], ["Ge", "2i", 0.3603, 0.0896, 0.6967], ["S", "2i", 0.0657, 0.8734, 0.9091], ["S", "2i", 0.1083, 0.6463, 0.1562], ["S", "2i", 0.1492, 0.456, 0.4277], ["S", "2i", 0.1852, 0.8766, 0.5787], ["S", "2i", 0.2001, 0.2311, 0.7416], ["S", "2i", 0.3677, 0.6089, 0.9654], ["S", "2i", 0.4002, 0.371, 0.2615], ["S", "2i", 0.4539, 0.995, 0.1462], ["S", "2i", 0.4818, 0.7965, 0.4151]], "relaxed_in": "r²SCAN+rVV10", "starting_structure": "a guess, made by putting other elements into another crystal's structure, and relaxing or resizing it with learned potentials"}, "values": {"band_gap_eV": 3.39, "gap_type": "indirect, but nearly direct", "valence_top_at": "zone-boundary point k = (0, 0, 0.5)", "conduction_bottom_at": "Γ", "least_direct_gap_eV": 3.41, "least_direct_gap_at": "Γ", "band_gap_with_spin_orbit_eV": 3.39}, "ground_state": {"method": "r²SCAN+rVV10", "program": "dft", "energy_above_hull_meV_per_atom": 0, "band_gap_eV": 2.7, "magnetic_order": "none"}, "notes_on_the_results": {"notes": ["At their nearest, the two edges' k-points lie 0.28 Å⁻¹ apart.", "Spin–orbit coupling doesn't change the gap in r²SCAN on this structure, and so is taken not to change HSE06's."]}, "run_times": {"this_property": ["HSE06 single point with band energies (30 atoms, 12 k-points, bands at 11 k-points): 72 s on 32 vCPUs (AMD EPYC).", "r²SCAN single point, 2 runs (30 atoms): 13 s (18 k-points) and 33 s (60 k-points) on 16 vCPUs (AMD EPYC).", "r²SCAN single point with band energies, 3 runs (30 atoms, 18 k-points): from 23 s (bands at 30 k-points) to 38 s (bands at 96 k-points) on 16 vCPUs (AMD EPYC), summing to 94 s.", "r²SCAN+SOC single point with band energies (30 atoms, 18 k-points, with a search for the band edges over many further k-points): 49 s on 16 vCPUs (AMD EPYC).", "Together these used 89 vCPU-minutes.", "Of these, the runs added for a study of the band edges with spin–orbit coupling (methods run: r²SCAN, r²SCAN+SOC) used 50 vCPU-minutes.", "A calculation may also rest on runs that weren't added for it."]}}